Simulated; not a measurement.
{"formula": "Cs2H2Po", "space_group": "C2/c", "property": "band gap", "method": {"name": "HSE06, without phonons or spin–orbit coupling, but for the values that name the coupling", "program": "dft", "known_error": "We have no test against measurement on compounds of Po or At, and in our tests on 56 of Tl, Pb or Bi, HSE06 without spin–orbit coupling missed the measured gap by 0.5 eV on average, and was usually too wide."}, "notes": ["HSE06's band edges were sought on its k-mesh, at points where the ground state's bands lie at or near their edges, and where its own levels pointed to a narrower gap. So a place that symmetry doesn't fix is usually taken from those bands, and is only rough.", "The change that spin–orbit coupling makes to the gap is from HSE06 made self-consistent with it.", "In our tests on 16 gaps under 4 eV, HSE06 with the coupling was 0.2 eV narrower than measured on average, and it can be 1 eV narrower in an ionic crystal.", "Coordinates of k are in the reciprocal axes of the conventional cell.", "The remaining notes are on the crystal's structure and ground state.", "Nearly all the compounds of Po from which the hull is built are copies of like elements' compounds, so a missing competing phase is likelier than usual."], "structure": {"cell": {"a": 11.221, "b": 6.332, "c": 10.931, "beta": 110.85}, "sites": [["Cs", "8f", 0.1283, 0.2283, 0.1293], ["H", "8f", 0.2248, 0.2913, 0.4859], ["Po", "4e", 0, 0.7242, 0.25]], "relaxed_in": "r²SCAN+rVV10", "starting_structure": "a guess, made by putting other elements into another crystal's structure, with its cell estimated from like compounds, by learned potentials and a fit to DFT's volumes"}, "values": {"band_gap_eV": 3.2, "gap_type": "indirect", "valence_top_at": "near k = (0.75, 0.27, −0.25)", "conduction_bottom_at": "near k = (0.2, 0.19, 0.16)", "least_direct_gap_eV": 3.41, "least_direct_gap_at": "near k = (0.35, 0.2, 0.05)", "band_gap_with_spin_orbit_eV": 2.66, "least_direct_gap_with_spin_orbit_eV": 2.89}, "ground_state": {"method": "r²SCAN+rVV10", "program": "dft", "energy_above_hull_meV_per_atom": 0, "band_gap_eV": 2.82, "band_gap_with_spin_orbit_eV": 2.33, "magnetic_order": "none"}, "run_times": {"this_property": ["HSE06 single point with band energies, 2 runs (10 atoms): 9 s (15 k-points, bands at 5 k-points) and 18 s (30 k-points, bands at 8 k-points) on 16 vCPUs (AMD EPYC).", "HSE06+SOC single point with band energies (10 atoms, 15 k-points, bands at 5 k-points): 6.8 min on 16 vCPUs (Intel Xeon).", "Together these used 1.9 vCPU-hours."]}}